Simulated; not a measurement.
{"series": "OH replaced by X (4.0 per nm², or 2 for each (1×1) cell of the unreconstructed face), on β-Si₃N₄(0001) with 6.0 OH and 6.0 NH per nm²", "what_changes": "the halogen X", "about": "These values are gathered from the members' own records, and the series may have further members that aren't given here. A pair of members is compared in the methods that have both. The methods disagree on it if two put it in opposite orders, each by more than any stated margin, and it's otherwise too close to tell if one is within that margin. Signs are counted likewise. A percentage is null where the mean size is within the margin. Agreement between methods doesn't show that they're right.", "quantities": [{"quantity": "the mean energy of OH(surface) + HX(g) → X(surface) + H₂O(g), in eV", "methods_and_checks": ["r²SCAN+rVV10, on the lowest structures that a search on learned potentials and DFT's relaxations found. A mean or a change counts from the starting surface. RPBE, rev-vdW-DF2 and HSE06 are single points on the r²SCAN+rVV10 structures and lattice, and of those only rev-vdW-DF2 has dispersion. The cell keeps the untreated lattice, so a modified layer can be strained. Energies have no zero-point, thermal or spin–orbit terms, and none is a barrier. These values haven't been checked against measurements. "], "members": [{"member": "F", "note": "The added atoms lie on the surface, and break none of its back bonds. Its own record lists a doubt.", "r²SCAN+rVV10": -0.4, "RPBE": -0.47, "rev-vdW-DF2": -0.35, "HSE06": -0.41}, {"member": "Cl", "note": "The added atoms lie on the surface, and break none of its back bonds. Its own record lists a doubt.", "r²SCAN+rVV10": 0.26, "RPBE": 0.24, "rev-vdW-DF2": 0.23, "HSE06": 0.27}, {"member": "Br", "note": "The added atoms lie on the surface, and break none of its back bonds. Its own record lists a doubt.", "r²SCAN+rVV10": 0.33, "RPBE": 0.35, "rev-vdW-DF2": 0.3, "HSE06": 0.36}], "agreement": {"margin": 0.03, "all methods": {"on_each_member's_sign": {"agree": 3, "disagree": 0}, "on_each_pair's_order": {"agree": 3, "disagree": 0}}, "RPBE against r²SCAN+rVV10": {"on_each_member's_sign": {"agree": 3, "disagree": 0}, "on_each_pair's_order": {"agree": 3, "disagree": 0}, "mean_difference": -0.0233, "mean_absolute_difference_as_percent_of_the_mean_size": 11.1, "mean_absolute_difference_in_changes_between_members_as_percent_of_their_mean_size": 12.3}, "rev-vdW-DF2 against r²SCAN+rVV10": {"on_each_member's_sign": {"agree": 3, "disagree": 0}, "on_each_pair's_order": {"agree": 3, "disagree": 0}, "mean_difference": -0.00333, "mean_absolute_difference_as_percent_of_the_mean_size": 11.1, "mean_absolute_difference_in_changes_between_members_as_percent_of_their_mean_size": 11.0}, "HSE06 against r²SCAN+rVV10": {"on_each_member's_sign": {"agree": 3, "disagree": 0}, "on_each_pair's_order": {"agree": 3, "disagree": 0}, "mean_difference": 0.01, "mean_absolute_difference_as_percent_of_the_mean_size": 5.1, "mean_absolute_difference_in_changes_between_members_as_percent_of_their_mean_size": 5.5}}}, {"quantity": "the rise of the vacuum level over the slab's inside, in eV", "methods_and_checks": ["r²SCAN+rVV10, on the lowest structures that a search on learned potentials and DFT's relaxations found. A mean or a change counts from the starting surface. RPBE, rev-vdW-DF2 and HSE06 are single points on the r²SCAN+rVV10 structures and lattice, and of those only rev-vdW-DF2 has dispersion. The cell keeps the untreated lattice, so a modified layer can be strained. Energies have no zero-point, thermal or spin–orbit terms, and none is a barrier. These values haven't been checked against measurements. "], "members": [{"member": "F", "note": "Its own record lists a doubt.", "r²SCAN+rVV10": -0.26, "RPBE": -0.24, "rev-vdW-DF2": -0.26, "HSE06": -0.24}, {"member": "Cl", "note": "Its own record lists a doubt.", "r²SCAN+rVV10": -0.15, "RPBE": -0.12, "rev-vdW-DF2": -0.18, "HSE06": -0.16}, {"member": "Br", "note": "Its own record lists a doubt.", "r²SCAN+rVV10": -0.17, "RPBE": -0.16, "rev-vdW-DF2": -0.22, "HSE06": -0.19}], "agreement": {"margin": 0.03, "all methods": {"on_each_member's_sign": {"agree": 3, "disagree": 0}, "on_each_pair's_order": {"agree": 2, "disagree": 0, "too_close_to_tell": 1}}, "RPBE against r²SCAN+rVV10": {"on_each_member's_sign": {"agree": 3, "disagree": 0}, "on_each_pair's_order": {"agree": 2, "disagree": 0, "too_close_to_tell": 1}, "mean_difference": 0.02, "mean_absolute_difference_as_percent_of_the_mean_size": 10.3, "mean_absolute_difference_in_changes_between_members_as_percent_of_their_mean_size": 18.2}, "rev-vdW-DF2 against r²SCAN+rVV10": {"on_each_member's_sign": {"agree": 3, "disagree": 0}, "on_each_pair's_order": {"agree": 2, "disagree": 0, "too_close_to_tell": 1}, "mean_difference": -0.0267, "mean_absolute_difference_as_percent_of_the_mean_size": 13.8, "mean_absolute_difference_in_changes_between_members_as_percent_of_their_mean_size": 45.5}, "HSE06 against r²SCAN+rVV10": {"on_each_member's_sign": {"agree": 3, "disagree": 0}, "on_each_pair's_order": {"agree": 2, "disagree": 0, "too_close_to_tell": 1}, "mean_difference": -0.00333, "mean_absolute_difference_as_percent_of_the_mean_size": 8.6, "mean_absolute_difference_in_changes_between_members_as_percent_of_their_mean_size": 36.4}}}]}